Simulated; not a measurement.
{"material": "I4/mcm CoSn₂(110) on P4/nmm SrTiN₂(001)", "family": "metals on semiconductors and insulators", "design": {"substrate": "SrTiN2", "film": "CoSn2", "fit": 1}, "method": "One abrupt interface between two stoichiometric slabs in vacuum, at 0 K, with the film strained to the substrate. Indices are on the axes of each space group's standard setting. Each crystal was relaxed beforehand in r²SCAN+rVV10 in VASP. The learned potential PET-MAD ranked its faces and endings, and with D3 chose the arrangement, and but for magnetic metals and some other magnets set the film's thinning and inner displacements and each slab's far face, which DFT holds as they are. r²SCAN+rVV10 in our DFT code (PAW, 480 eV, dipole correction) relaxed up to 6 Å on each side of the interface, and the same atoms of each slab alone, for up to three pairs of endings. The values are those of the pair with the highest work of separation less the cost of its two cuts, which is the potential's less what the bare slabs gain in DFT. Band edges are those of the unstrained bulk crystals in HSE06, plus any spin–orbit shift from r²SCAN in VASP, lined up by the atoms' potentials in each slab's middle, and followed to the interface along any field there.", "check_against_measurements": {"summary": "The barriers were compared with published measurements on 249 pairs, whatever face was measured and with a pair's two barriers related by its measured gap, and were 0.45 eV off for electrons and 0.53 for holes (root mean square), with the largest misses on wide gaps. Their differences between two substrates under one metal beat predicting none, though for electrons only narrowly without the gaps of over 5 eV, but those between two metals on one substrate didn't: they were 0.44 eV off against 0.38, though 70% of those measured at 0.2 eV or more had the right sign. The works were compared with those of 62 pairs, mostly from liquid drops on ceramics or glass and then raised by 28% (the median by which the solid metals' calculated surface energies exceed their liquids' measured surface tensions), and were 0.76 J/m² too high on average, most of all on nitrides, SiC and diamond, and their differences were worse than predicting none (1.04 against 0.54 J/m²). The dipole is unchecked. Where two metals' barriers were calculated to differ by 0.65 eV or more, the measured difference was typically a third of that, so a ranking of metals is the calculation's, and may not hold in real contacts. The 25 electron barriers that were calculated at 0.6 eV or less, with 1.5 eV or more for holes, were 0.5 eV too low on average. About a fifth of the library was added after this comparison: most of its magnets, ordered alloys and semimetals, every crystal of over 24 atoms, and those with Pr, Nd or a noble gas. Eleven electron barriers with those metals, seven of them Cr's, were then 0.77 eV off, or 0.43 without Cr on BN, which was 2.2 eV too low. Three more were stopped unfinished.", "properties": {"electron barrier": {"bar": "missed, with an error in a change of substrate of 0.63 eV, against a bar of 0.40 and 1.31 for predicting no change", "least_change_taken_as_resolved": "0.65 eV"}, "hole barrier": {"bar": "missed, with an error in a change of substrate of 0.80 eV, against a bar of 0.40 and 1.71 for predicting no change", "least_change_taken_as_resolved": "0.8 eV"}}, "failed": {"a barrier's change between two metals on one substrate": "an error of 0.44 eV, against a bar of 0.40 and 0.38 for predicting no change", "work of separation": "an error in a change of 1.04 J/m², against a bar of 0.45 and 0.54 for predicting no change"}}, "known_limit": "Against measurements of liquid metals on crystals with a gap, this method's works of separation did worse than predicting no change. They are those of ideal, clean faces, and can be many times the measured ones, above all on diamond, SiC and nitrides.", "warnings": ["Nothing tests how far the two crystals would react in time, or whether this interface could be grown. Other faces, endings or oxygen contents can give very different values."], "caution": "Some of these results are doubtful; see the notes after them.", "substrate": {"formula": "SrTiN2", "space_group": "P4/nmm", "lattice_lengths_A": [3.877, 3.877, 7.692], "face": "(001)", "cells_in_the_ending": 1, "outer_planes_before_relaxing": "SrN, Ti at 1.9 Å, N₂ at 2.6 Å", "on_the_relaxed_bare_face": "each element's outermost atom lies at a depth of 0.0 Å for Sr, 0.1 Å for N and 1.9 Å for Ti", "hse06_gap_eV": 1.92, "r2scan_rvv10_gap_without_spin_orbit_coupling_eV": 1.15, "spin_orbit_coupling_included": true, "bare_ionisation_energy_eV": 3.2, "bare_electron_affinity_eV": 1.29}, "film": {"formula": "CoSn2", "space_group": "I4/mcm", "lattice_lengths_A": [6.29, 6.29, 5.416], "face": "(110)", "cells_in_the_ending": 1, "outer_planes_before_relaxing": "Sn, Co₂ at 0.7 Å, Sn at 1.5 Å, Sn₂ at 3.0 Å", "on_the_relaxed_bare_face": "each element's outermost atom lies at a depth of 0.0 Å for Sn and 0.9 Å for Co", "note": "The lattice lengths are the unstrained crystal's, and the bare levels the strained film's.", "bare_work_function_eV": 4.45}, "fit": "3 cells of CoSn₂(110) on 5 of SrTiN₂(001), with [001] along [110], in 75.2 Å² and 174 atoms; the film is strained by +2.7% and +1.2% in the plane and −0.9% along its normal", "values": {"electron_barrier_eV": 0.53, "hole_barrier_eV": 1.39, "work_of_separation_J_per_m2": 1.0, "shortest_distance_across_A": 2.15, "interface_dipole_eV": 2.63}, "standard_errors": {}, "definitions": {"electron_barrier_eV": "The substrate's conduction edge less the Fermi level.", "hole_barrier_eV": "The Fermi level less the substrate's valence edge.", "work_of_separation_J_per_m2": "The energy to part the interface into two relaxed slabs, with the film still strained.", "shortest_distance_across_A": "The shortest distance between an atom of the substrate and one of the film.", "interface_dipole_eV": "How far joining raises the film's levels against the substrate's, from where a common vacuum level puts them."}, "search": ["the learned potential PET-MAD, with D3's dispersion, relaxed 30 placings of 3 pairs of endings, and has a work of separation of 0.99 J/m² for this one", "SrTiN₂ ends, before relaxing and in one cell of its face, in SrN, Ti at 1.9 Å, N₂ at 2.6 Å", "CoSn₂ ends, before relaxing and in one cell of its face, in Sn, Co₂ at 0.7 Å, Sn at 1.5 Å, Sn₂ at 3.0 Å"], "other_endings": ["in the same DFT with CoSn₂ ending in Sn₂, Sn at 1.5 Å, Co₂ at 2.2 Å, Sn at 3.0 Å, which ranks 0.41 J/m² behind: electron barrier 1.51 eV, hole barrier 0.40 eV, dipole +1.74 eV and work of separation 0.57 J/m², with a bare work function of 4.54 eV for CoSn₂ and Sn–Sr nearest across (its joined cell's furthest atom, of Sr, moved 0.19 Å; less sure, for charge in r²SCAN's own bands)", "in the same DFT with CoSn₂ ending in Sn, Sn at 1.5 Å, Co₂ at 2.2 Å, Sn at 3.0 Å (the cut goes through a plane of Sn₂, and leaves it partly filled, with Sn), which ranks 0.43 J/m² behind: electron barrier 1.52 eV, hole barrier 0.40 eV, dipole +1.78 eV and work of separation 0.48 J/m², with a bare work function of 4.58 eV for CoSn₂ and Sn–Sr nearest across (its joined cell's furthest atom, of Sn, moved 1.18 Å; less sure, for charge in r²SCAN's own bands and a rearranged bare slab)"], "bonding": "shortest distance across 2.15 Å (Sn–N, the film's atom first); contacts within 1.17 times their covalent radii and 0.7 Å of both atoms' shortest: Sn–N 4.0 per nm² at 2.15–2.33 Å, Co–Sr 8.0 per nm² at 3.54–3.60 Å, Sn–Sr 2.7 per nm² at 3.62–3.67 Å", "structure": {"cell_A": [[3.877, 3.877, 0.0], [-11.631, 7.754, 0.0], [0.0, 0.0, 48.0]], "symbols": "Sr N Ti N N Ti N Sr Sr N Ti N N Ti N Sr Sr N Ti N N Ti N Sr Sr N Ti N N Ti N Sr Sr N Ti N N Ti N Sr Sr N Ti N N Ti N Sr Sr N Ti N N Ti N Sr Sr N Ti N N Ti N Sr Sr N Ti N N Ti N Sr Sr N Ti N N Ti N Sr Sr N Ti N N Ti N Sr Sr N Ti N N Ti N Sr Sr N Ti N N Ti N Sr Sr N Ti N N Ti N Sr Sr N Ti N N Ti N Sr Sn Sn Sn Co Co Sn Sn Sn Sn Co Co Sn Sn Sn Sn Co Co Sn Sn Sn Sn Co Co Sn Sn Sn Sn Co Co Sn Sn Sn Sn Co Co Sn Sn Sn Sn Co Co Sn Sn Sn Sn Co Co Sn Sn Sn Sn Co Co Sn", "substrate_atoms": 120, "positions_from_the_learned_potential_A": [[-7.75, 9.7, 6.61], [-5.81, 7.75, 6.76], [-5.81, 7.76, 8.58], [-7.76, 7.76, 9.24], [-5.82, 9.7, 9.24], [-7.75, 9.69, 9.9], [-7.75, 9.69, 11.72], [-5.82, 7.75, 11.83], [-7.75, 9.69, 14.32], [-5.82, 7.75, 14.43], [-5.82, 7.75, 16.26], [-7.75, 7.75, 16.92], [-5.82, 9.69, 16.92], [-7.75, 9.69, 17.59], [-7.75, 9.69, 19.42], [-5.82, 7.75, 19.52], [-7.75, 9.69, 22.01], [-5.82, 7.75, 22.12], [-5.8, 7.75, 23.94], [-7.74, 7.72, 24.55], [-5.79, 9.68, 24.55], [-7.74, 9.68, 25.2], [-7.75, 9.69, 26.98], [-5.91, 7.85, 27.33], [-3.87, 5.82, 6.61], [-1.93, 3.88, 6.76], [-1.94, 3.88, 8.58], [-3.88, 3.88, 9.24], [-1.94, 5.82, 9.24], [-3.88, 5.82, 9.9], [-3.88, 5.82, 11.72], [-1.94, 3.88, 11.83], [-3.88, 5.82, 14.32], [-1.94, 3.88, 14.43], [-1.94, 3.88, 16.26], [-3.88, 3.88, 16.92], [-1.94, 5.82, 16.92], [-3.88, 5.82, 17.59], [-3.88, 5.82, 19.42], [-1.94, 3.88, 19.52], [-3.88, 5.82, 22.01], [-1.94, 3.88, 22.12], [-1.95, 3.9, 23.96], [-3.89, 3.89, 24.73], [-1.95, 5.83, 24.73], [-3.88, 5.82, 25.37], [-3.92, 5.87, 27.22], [-1.88, 3.82, 27.47], [-7.75, 5.82, 6.61], [-5.81, 3.88, 6.76], [-5.81, 3.88, 8.58], [-3.88, 7.76, 9.24], [-5.82, 5.82, 9.24], [-7.75, 5.82, 9.9], [-7.75, 5.82, 11.72], [-1.94, 7.75, 11.83], [-7.75, 5.82, 14.32], [-1.94, 7.75, 14.43], [-1.94, 7.75, 16.26], [-3.88, 7.75, 16.92], [-5.82, 5.82, 16.92], [-7.75, 5.82, 17.59], [-7.75, 5.82, 19.42], [-1.94, 7.75, 19.52], [-7.75, 5.82, 22.01], [-1.94, 7.75, 22.12], [-5.81, 3.88, 23.98], [-3.87, 7.74, 24.62], [-5.8, 5.81, 24.62], [-7.75, 5.82, 25.26], [-7.74, 5.8, 27.08], [-1.86, 7.68, 27.48], [0.01, 1.94, 6.61], [-9.69, 7.75, 6.76], [-9.69, 7.76, 8.58], [-0.0, 0.0, 9.24], [1.93, 1.94, 9.24], [-0.0, 1.94, 9.9], [-0.0, 1.94, 11.72], [-9.69, 7.75, 11.83], [-0.0, 1.94, 14.32], [-9.69, 7.75, 14.43], [-9.69, 7.75, 16.26], [0.0, 0.0, 16.92], [1.94, 1.94, 16.92], [-0.0, 1.94, 17.59], [-0.0, 1.94, 19.42], [-9.69, 7.75, 19.52], [-0.0, 1.94, 22.01], [-9.69, 7.75, 22.12], [-9.69, 7.76, 23.94], [-0.0, 0.01, 24.58], [1.93, 1.94, 24.59], [-0.04, 1.98, 25.18], [-0.06, 2.01, 26.96], [-9.95, 8.01, 27.28], [0.01, 5.82, 6.61], [1.94, 3.88, 6.76], [1.94, 3.88, 8.58], [-0.0, 3.88, 9.24], [-1.94, 1.94, 9.24], [-0.0, 5.82, 9.9], [0.0, 5.82, 11.72], [1.94, 3.88, 11.83], [0.0, 5.82, 14.32], [1.94, 3.88, 14.43], [1.94, 3.88, 16.26], [-0.0, 3.88, 16.92], [-1.94, 1.94, 16.92], [0.0, 5.82, 17.59], [0.0, 5.82, 19.42], [1.94, 3.88, 19.52], [0.0, 5.82, 22.01], [1.94, 3.88, 22.12], [1.94, 3.88, 23.93], [-0.02, 3.92, 24.52], [-1.98, 1.96, 24.52], [0.02, 5.8, 25.32], [0.13, 5.7, 27.16], [2.07, 3.75, 27.19], [2.13, 3.7, 41.39], [-0.1, 5.92, 41.39], [-7.38, 9.33, 40.02], [-0.27, 0.28, 39.12], [1.66, 2.23, 39.12], [1.01, 4.81, 38.51], [-6.32, 8.27, 37.01], [-8.45, 10.4, 37.01], [1.01, 4.8, 35.54], [1.66, 2.22, 34.82], [-0.28, 0.28, 34.81], [-7.4, 9.34, 33.94], [2.04, 3.77, 32.72], [-0.07, 5.89, 32.67], [-7.45, 9.39, 30.58], [3.26, 4.21, 30.56], [1.61, 2.55, 30.56], [0.59, 5.23, 29.51], [-8.21, 6.28, 41.39], [-10.43, 8.51, 41.39], [-6.09, 4.16, 40.02], [-6.73, 6.74, 39.12], [-4.8, 8.69, 39.12], [-9.32, 7.39, 38.51], [-1.15, 6.97, 37.01], [-7.16, 5.23, 37.01], [-9.33, 7.39, 35.54], [-4.8, 8.68, 34.82], [-6.74, 6.75, 34.81], [-6.1, 4.16, 34.08], [-8.24, 6.31, 32.55], [-10.38, 8.43, 32.35], [-6.03, 4.1, 31.08], [-6.38, 6.63, 30.63], [-4.68, 8.31, 30.64], [-8.23, 6.29, 29.13], [-3.04, 4.99, 41.39], [-5.26, 7.22, 41.39], [-0.92, 2.87, 40.02], [-1.56, 5.45, 39.12], [-3.51, 3.52, 39.12], [-4.15, 6.1, 38.51], [0.14, 1.8, 37.01], [-1.99, 3.93, 37.01], [-4.16, 6.1, 35.54], [-3.51, 3.51, 34.82], [-1.57, 5.45, 34.81], [-0.9, 2.84, 34.02], [-3.07, 5.02, 32.73], [-5.19, 7.14, 32.8], [-0.97, 2.91, 30.91], [-1.67, 5.48, 30.62], [-3.53, 3.61, 30.62], [-4.01, 5.96, 29.53]], "relaxed_positions_A": [[-7.75, 9.7, 6.61], [-5.81, 7.75, 6.76], [-5.81, 7.76, 8.58], [-7.76, 7.76, 9.24], [-5.82, 9.7, 9.24], [-7.75, 9.69, 9.9], [-7.75, 9.69, 11.72], [-5.82, 7.75, 11.83], [-7.75, 9.69, 14.32], [-5.82, 7.75, 14.43], [-5.82, 7.75, 16.26], [-7.75, 7.75, 16.92], [-5.82, 9.69, 16.92], [-7.75, 9.69, 17.59], [-7.75, 9.69, 19.42], [-5.82, 7.75, 19.52], [-7.75, 9.69, 22.01], [-5.82, 7.75, 22.12], [-5.8, 7.74, 23.94], [-7.74, 7.73, 24.55], [-5.79, 9.68, 24.55], [-7.74, 9.68, 25.2], [-7.75, 9.69, 26.98], [-5.92, 7.86, 27.3], [-3.87, 5.82, 6.61], [-1.93, 3.88, 6.76], [-1.94, 3.88, 8.58], [-3.88, 3.88, 9.24], [-1.94, 5.82, 9.24], [-3.88, 5.82, 9.9], [-3.88, 5.82, 11.72], [-1.94, 3.88, 11.83], [-3.88, 5.82, 14.32], [-1.94, 3.88, 14.43], [-1.94, 3.88, 16.26], [-3.88, 3.88, 16.92], [-1.94, 5.82, 16.92], [-3.88, 5.82, 17.59], [-3.88, 5.82, 19.42], [-1.94, 3.88, 19.52], [-3.88, 5.82, 22.01], [-1.94, 3.88, 22.12], [-1.95, 3.89, 23.96], [-3.88, 3.88, 24.7], [-1.94, 5.82, 24.7], [-3.88, 5.82, 25.35], [-3.93, 5.86, 27.21], [-1.87, 3.81, 27.43], [-7.75, 5.82, 6.61], [-5.81, 3.88, 6.76], [-5.81, 3.88, 8.58], [-3.88, 7.76, 9.24], [-5.82, 5.82, 9.24], [-7.75, 5.82, 9.9], [-7.75, 5.82, 11.72], [-1.94, 7.75, 11.83], [-7.75, 5.82, 14.32], [-1.94, 7.75, 14.43], [-1.94, 7.75, 16.26], [-3.88, 7.75, 16.92], [-5.82, 5.82, 16.92], [-7.75, 5.82, 17.59], [-7.75, 5.82, 19.42], [-1.94, 7.75, 19.52], [-7.75, 5.82, 22.01], [-1.94, 7.75, 22.12], [-5.81, 3.87, 23.97], [-3.87, 7.74, 24.61], [-5.8, 5.8, 24.61], [-7.75, 5.81, 25.24], [-7.74, 5.8, 27.08], [-1.89, 7.71, 27.44], [0.01, 1.94, 6.61], [-9.69, 7.75, 6.76], [-9.69, 7.76, 8.58], [-0.0, 0.0, 9.24], [1.93, 1.94, 9.24], [-0.0, 1.94, 9.9], [0.0, 1.94, 11.72], [-9.69, 7.75, 11.83], [0.0, 1.94, 14.32], [-9.69, 7.75, 14.43], [-9.69, 7.75, 16.26], [0.0, 0.0, 16.92], [1.94, 1.94, 16.92], [0.0, 1.94, 17.59], [0.0, 1.94, 19.42], [-9.69, 7.75, 19.52], [0.0, 1.94, 22.01], [-9.69, 7.75, 22.12], [-9.69, 7.75, 23.93], [-0.0, 0.01, 24.58], [1.93, 1.94, 24.58], [-0.03, 1.97, 25.19], [-0.04, 1.98, 26.97], [-9.92, 7.98, 27.23], [0.01, 5.82, 6.61], [1.94, 3.88, 6.76], [1.94, 3.88, 8.58], [-0.0, 3.88, 9.24], [-1.94, 1.94, 9.24], [-0.0, 5.82, 9.9], [0.0, 5.82, 11.72], [1.94, 3.88, 11.83], [0.0, 5.82, 14.32], [1.94, 3.88, 14.43], [1.94, 3.88, 16.26], [0.0, 3.88, 16.92], [-1.94, 1.94, 16.92], [0.0, 5.82, 17.59], [0.0, 5.82, 19.42], [1.94, 3.88, 19.52], [0.0, 5.82, 22.01], [1.94, 3.88, 22.12], [1.94, 3.88, 23.92], [-0.01, 3.91, 24.54], [-1.97, 1.95, 24.54], [0.02, 5.79, 25.32], [0.12, 5.69, 27.17], [2.08, 3.74, 27.2], [2.13, 3.7, 41.39], [-0.1, 5.93, 41.38], [-7.39, 9.33, 40.01], [-0.27, 0.29, 39.11], [1.66, 2.23, 39.11], [1.01, 4.81, 38.51], [-6.32, 8.27, 37.0], [-8.45, 10.4, 37.0], [1.01, 4.81, 35.53], [1.66, 2.22, 34.81], [-0.28, 0.29, 34.81], [-7.4, 9.34, 33.94], [2.06, 3.76, 32.69], [-0.09, 5.91, 32.64], [-7.45, 9.41, 30.61], [3.29, 4.23, 30.55], [1.58, 2.55, 30.55], [0.52, 5.29, 29.43], [-8.21, 6.29, 41.39], [-10.44, 8.51, 41.38], [-6.09, 4.16, 40.01], [-6.74, 6.75, 39.11], [-4.8, 8.69, 39.11], [-9.33, 7.39, 38.51], [-1.16, 6.98, 37.0], [-7.16, 5.23, 37.0], [-9.33, 7.39, 35.53], [-4.8, 8.69, 34.81], [-6.74, 6.75, 34.81], [-6.1, 4.16, 34.06], [-8.23, 6.3, 32.53], [-10.36, 8.43, 32.33], [-6.03, 4.1, 31.05], [-6.38, 6.65, 30.61], [-4.7, 8.32, 30.61], [-8.22, 6.28, 29.12], [-3.04, 4.99, 41.39], [-5.27, 7.22, 41.38], [-0.92, 2.87, 40.01], [-1.57, 5.45, 39.11], [-3.51, 3.52, 39.11], [-4.16, 6.1, 38.51], [0.14, 1.81, 37.0], [-1.99, 3.94, 37.0], [-4.16, 6.1, 35.53], [-3.51, 3.52, 34.81], [-1.57, 5.46, 34.81], [-0.9, 2.85, 34.01], [-3.08, 5.02, 32.72], [-5.19, 7.13, 32.78], [-0.98, 2.92, 30.87], [-1.7, 5.46, 30.59], [-3.52, 3.64, 30.59], [-4.03, 5.96, 29.5]], "largest_force_eV_per_A": 0.074}, "notes_on_the_results": {"warnings": ["The joined cell has rearranged, moving an atom of Sn in CoSn₂ by 1.7 Å, and another search could end elsewhere."]}, "run_times": ["structure search with the learned potential PET-MAD and D3 (174 atoms): 346 s on 16 vCPUs (AMD EPYC).", "r²SCAN+rVV10 potentials and edges of a bulk crystal in our DFT code (8 atoms): 14 s on 16 vCPUs (AMD EPYC).", "HSE06 band edges of a bulk crystal in our DFT code (8 atoms): 4 s on 16 vCPUs (AMD EPYC).", "r²SCAN+rVV10 relaxation of a slab in our DFT code, 7 runs (54 to 174 atoms): 80 to 2,593 s each on 16 vCPUs (Intel Xeon).", "r²SCAN+rVV10 single point of a slab in our DFT code, 7 runs (54 to 174 atoms): 61 to 733 s each on 16 vCPUs (Intel Xeon)."]}